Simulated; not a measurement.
{"formula": "YAu2(SO4)4", "space_group": "C2/m", "property": "phonon spectrum", "method": {"name": "harmonic phonons by finite displacements in r²SCAN", "program": "The DFT code for the forces and phonopy 4.13 for the dynamical matrices, with our own scripts for the force constants, their interpolation and the sums", "known_error": "In our tests of r²SCAN on magnetic insulators, mostly with a U, the highest optical frequency at Γ, without any longitudinal shift, was typically 1% from the measured one and at worst 35% (17 crystals), and the entropy, which lacks the spins' part, up to 22% too low (4). Those tests had phonopy's usual interpolation, and not this one, which hasn't been tested against measurement. It's least sure for the softest sound waves, which it can make too stiff or too soft, and so for the displacements, above all in layers, chains or molecules."}, "notes": ["The force constants are from frozen waves at 6 distinct wavevectors, on a superlattice that is at least 12 Å across.", "The LO–TO splitting is from Born charges and ε∞ found by perturbation theory with PBEsol+U, on the crystal as relaxed in PBEsol+U, with a U of 2.5 eV on Au, so the longitudinal modes and the highest frequency are less sure than the rest.", "The optical frequencies at Γ are without the shift of the longitudinal modes.", "The sums over the modes are given whether or not the crystal survives to each temperature, and leave out anharmonicity, thermal expansion and the spins' part.", "An instability between the calculated wavevectors could be missed, as could a weak one to a uniform strain.", "The Debye temperature is that of a Debye spectrum with the same mean frequency, and can lie far from the usual one, which rests on the sound waves.", "Wavevectors q are in the reciprocal axes of the conventional cell.", "The values leave out spin–orbit coupling.", "The remaining notes are on the crystal's structure and ground state.", "r²SCAN can choose the wrong magnetic order, or give one to a crystal that really has none."], "caution": "The crystal's structure or ground state is in some doubt; see the notes after the results.", "values": {"has_imaginary_modes": false, "highest_frequency_cm-1": 1323, "optical_frequencies_at_gamma_cm-1": [79, 86, 87, 97, 101, 104, 106, 106, 112, 143, 144, 156, 172, 181, 184, 186, 187, 191, 198, 202, 215, 222, 242, 272, 284, 301, 308, 315, 322, 331, 412, 422, 438, 448, 503, 538, 546, 558, 559, 572, 576, 577, 585, 588, 591, 595, 653, 658, 688, 689, 899, 910, 946, 960, 1007, 1018, 1019, 1076, 1097, 1120, 1129, 1201, 1202, 1223, 1225, 1236], "highest_longitudinal_frequency_at_gamma_cm-1": 1282, "frequencies_at_zone_boundary_cm-1": {"q = (1, 0, 0)": [28, 55, 55, 78, 83, 85, 85, 99, 104, 106, 121, 125, 128, 138, 148, 169, 181, 181, 191, 194, 194, 195, 210, 221, 229, 240, 276, 289, 289, 309, 312, 327, 334, 395, 435, 436, 450, 517, 528, 553, 554, 554, 571, 573, 576, 586, 594, 596, 598, 644, 670, 679, 700, 905, 925, 938, 964, 1010, 1012, 1024, 1097, 1114, 1137, 1139, 1167, 1171, 1194, 1231, 1323], "q = (1, 0, 1/2)": [31, 44, 51, 78, 82, 89, 100, 102, 103, 109, 122, 146, 148, 148, 156, 156, 157, 167, 180, 181, 192, 202, 217, 221, 229, 240, 276, 293, 297, 306, 318, 320, 336, 410, 422, 440, 447, 517, 533, 550, 551, 555, 577, 580, 582, 582, 587, 594, 597, 641, 668, 680, 702, 897, 918, 943, 965, 1008, 1013, 1023, 1093, 1118, 1119, 1134, 1167, 1182, 1194, 1238, 1316], "q = (0, 0, 1/2)": [37, 38, 51, 55, 67, 80, 84, 95, 99, 115, 118, 123, 136, 150, 158, 169, 186, 187, 187, 189, 193, 206, 209, 222, 242, 247, 282, 284, 303, 303, 310, 332, 334, 398, 436, 438, 449, 502, 542, 545, 556, 562, 571, 574, 578, 582, 592, 592, 600, 657, 661, 686, 687, 904, 922, 942, 958, 1010, 1017, 1023, 1073, 1100, 1119, 1199, 1201, 1220, 1225, 1229, 1235], "q = (1/2, 1/2, 1/2)": [45, 58, 66, 78, 81, 89, 91, 108, 108, 114, 120, 138, 140, 150, 169, 170, 173, 177, 183, 185, 189, 194, 197, 212, 222, 233, 278, 287, 292, 309, 311, 325, 338, 418, 427, 437, 439, 532, 534, 538, 547, 569, 571, 572, 575, 581, 589, 590, 597, 662, 666, 683, 690, 911, 921, 945, 961, 1012, 1026, 1041, 1051, 1122, 1127, 1144, 1184, 1202, 1206, 1225, 1291], "q = (1/2, 1/2, 0)": [48, 55, 64, 72, 78, 82, 84, 96, 103, 122, 136, 137, 147, 153, 162, 168, 171, 184, 188, 189, 193, 193, 198, 213, 227, 236, 278, 288, 289, 308, 310, 320, 339, 417, 426, 437, 440, 532, 533, 539, 548, 568, 569, 573, 576, 587, 588, 589, 594, 663, 667, 684, 687, 907, 926, 949, 960, 1010, 1025, 1043, 1058, 1115, 1126, 1144, 1182, 1203, 1206, 1226, 1293]}, "dispersion_cm-1": {"(ζ, 0, 0)": {"ζ = 0": [0, 0, 0, 79, 86, 87, 97, 101, 104, 106, 107, 112, 144, 156, 158, 177, 181, 184, 186, 187, 198, 202, 212, 219, 222, 246, 272, 283, 308, 315, 316, 322, 331, 412, 421, 439, 448, 503, 538, 546, 558, 559, 572, 576, 577, 585, 588, 595, 599, 653, 658, 689, 692, 899, 927, 946, 960, 1007, 1018, 1020, 1076, 1097, 1120, 1145, 1201, 1202, 1223, 1236, 1278], "ζ = 1/2*": [36, 42, 68, 73, 79, 82, 94, 98, 110, 111, 123, 134, 136, 146, 157, 168, 169, 175, 182, 185, 195, 196, 208, 222, 223, 241, 273, 291, 296, 313, 319, 328, 333, 402, 430, 437, 449, 509, 537, 546, 556, 557, 573, 574, 578, 585, 592, 592, 600, 648, 663, 685, 696, 905, 927, 941, 962, 1008, 1014, 1023, 1085, 1104, 1128, 1140, 1186, 1199, 1211, 1218, 1305], "ζ = 1": [28, 55, 55, 78, 83, 85, 85, 99, 104, 106, 121, 125, 128, 138, 148, 169, 181, 181, 191, 194, 194, 195, 210, 221, 229, 240, 276, 289, 289, 309, 312, 327, 334, 395, 435, 436, 450, 517, 528, 553, 554, 554, 571, 573, 576, 586, 594, 596, 598, 644, 670, 679, 700, 905, 925, 938, 964, 1010, 1012, 1024, 1097, 1114, 1137, 1139, 1167, 1171, 1194, 1231, 1323]}, "(0, ζ, 0)": {"ζ = 0": [0, 0, 0, 79, 86, 87, 97, 101, 104, 106, 106, 114, 143, 144, 168, 172, 181, 185, 186, 187, 191, 202, 214, 215, 222, 242, 273, 283, 301, 308, 322, 331, 350, 412, 422, 438, 448, 503, 541, 546, 558, 559, 574, 576, 577, 585, 591, 591, 595, 653, 658, 688, 690, 910, 935, 946, 960, 1018, 1019, 1051, 1076, 1104, 1120, 1129, 1201, 1202, 1225, 1236, 1257], "ζ = 1/2*": [37, 51, 60, 74, 76, 88, 96, 101, 107, 113, 125, 134, 140, 149, 154, 172, 176, 179, 180, 191, 194, 200, 211, 215, 220, 232, 277, 287, 292, 309, 313, 319, 347, 416, 428, 434, 442, 527, 533, 538, 554, 568, 572, 573, 575, 580, 590, 590, 596, 660, 665, 686, 688, 913, 925, 948, 960, 1012, 1025, 1039, 1074, 1120, 1128, 1129, 1180, 1200, 1213, 1217, 1295], "ζ = 1": [28, 55, 55, 78, 83, 85, 85, 99, 104, 106, 121, 125, 128, 138, 148, 169, 181, 181, 191, 194, 194, 195, 210, 221, 229, 240, 276, 289, 289, 309, 312, 327, 334, 395, 435, 436, 450, 517, 528, 553, 554, 554, 571, 573, 576, 586, 594, 596, 598, 644, 670, 679, 700, 905, 925, 938, 964, 1010, 1012, 1024, 1097, 1114, 1137, 1139, 1167, 1171, 1194, 1231, 1323]}, "(0, 0, ζ)": {"ζ = 0": [0, 0, 0, 79, 86, 87, 97, 101, 104, 106, 106, 112, 144, 144, 156, 181, 184, 186, 187, 191, 198, 202, 209, 222, 230, 250, 272, 283, 308, 315, 318, 322, 331, 412, 421, 439, 448, 503, 538, 546, 559, 559, 572, 576, 577, 586, 588, 595, 595, 653, 658, 689, 689, 899, 921, 946, 960, 1007, 1018, 1020, 1076, 1097, 1120, 1201, 1202, 1215, 1223, 1226, 1236], "ζ = 1/4*": [19, 24, 42, 71, 72, 81, 91, 95, 98, 113, 118, 124, 138, 139, 164, 175, 185, 186, 187, 188, 194, 208, 208, 222, 236, 249, 272, 286, 305, 311, 313, 328, 333, 403, 430, 438, 448, 502, 540, 545, 558, 561, 570, 576, 576, 584, 590, 593, 598, 654, 659, 688, 688, 901, 922, 944, 959, 1009, 1018, 1021, 1074, 1098, 1120, 1200, 1202, 1218, 1224, 1227, 1236], "ζ = 1/2": [37, 38, 51, 55, 67, 80, 84, 95, 99, 115, 118, 123, 136, 150, 158, 169, 186, 187, 187, 189, 193, 206, 209, 222, 242, 247, 282, 284, 303, 303, 310, 332, 334, 398, 436, 438, 449, 502, 542, 545, 556, 562, 571, 574, 578, 582, 592, 592, 600, 657, 661, 686, 687, 904, 922, 942, 958, 1010, 1017, 1023, 1073, 1100, 1119, 1199, 1201, 1220, 1225, 1229, 1235]}}, "density_of_states": {"bin_width_cm-1": 100, "percent_of_modes": [11, 20, 11, 6, 6, 17, 6, 0, 0, 6, 6, 7, 4, 1]}, "mean_frequency_cm-1": 498, "mean_frequency_by_element_cm-1": {"Y": 151, "Au": 129, "S": 675, "O": 522}, "debye_temperature_of_the_mean_frequency_K": 956, "widest_gap_cm-1": 195, "branch_groups": [{"branches": 26, "range_cm-1": [0, 250], "kinetic_energy_percent": {"O": 57, "Au": 20, "S": 12, "Y": 11}}, {"branches": 7, "range_cm-1": [271, 350], "kinetic_energy_percent": {"O": 79, "S": 12}}, {"branches": 4, "range_cm-1": [395, 450], "kinetic_energy_percent": {"O": 99}}, {"branches": 12, "range_cm-1": [502, 601], "kinetic_energy_percent": {"O": 80, "S": 19}}, {"branches": 2, "range_cm-1": [641, 670], "kinetic_energy_percent": {"O": 81, "S": 19}}, {"branches": 2, "range_cm-1": [679, 702], "kinetic_energy_percent": {"O": 81, "S": 16}}, {"branches": 3, "range_cm-1": [897, 951], "kinetic_energy_percent": {"O": 75, "S": 24}}, {"branches": 1, "range_cm-1": [958, 965], "kinetic_energy_percent": {"O": 87, "S": 13}}, {"branches": 12, "range_cm-1": [1007, 1323], "kinetic_energy_percent": {"O": 65, "S": 35}}], "zero_point_energy_meV_per_atom": 92.7, "vibrational_free_energy_meV_per_atom": {"50 K": 92, "100 K": 90, "200 K": 81, "298 K": 65, "600 K": -14, "1000 K": -169}, "vibrational_entropy_J_per_K_mol_atoms": {"50 K": 1.9, "100 K": 5.6, "200 K": 12.5, "298 K": 18.2, "600 K": 31.4, "1000 K": 42.9}, "isochoric_heat_capacity_J_per_K_mol_atoms": {"50 K": 3.4, "100 K": 7.5, "200 K": 12.7, "298 K": 16.1, "600 K": 21.3, "1000 K": 23.4}, "isochoric_specific_heat_at_298_K_J_per_g_K": 0.426, "mean_on_site_force_constant_N_per_m": {"Y": 145, "Au": 349, "S": 1189, "O": 371}, "rms_displacement_along_one_axis_at_298_K_Å": {"Y": 0.085, "Au": 0.089, "S": 0.09, "O": 0.116}, "rms_displacement_along_one_axis_at_0_K_Å": {"Y": 0.039, "Au": 0.033, "S": 0.042, "O": 0.062}, "rms_displacement_by_axis_at_298_K_Å": {"Y": {"a": 0.085, "b": 0.082, "c": 0.09}, "Au": {"a": 0.096, "b": 0.082, "c": 0.098}, "S": {"a": 0.096, "b": 0.083, "c": 0.095}, "O": {"a": 0.116, "b": 0.114, "c": 0.12}}}, "structure": {"cell": {"a": 8.845, "b": 8.86, "c": 8.578, "beta": 108.41}, "sites": [["Y", "2a", 0, 0, 0], ["Au", "2c", 0, 0, 0.5], ["Au", "2d", 0, 0.5, 0.5], ["S", "8j", 0.1724, 0.2509, 0.7435], ["O", "8j", 0.0238, 0.3496, 0.6801], ["O", "8j", 0.1409, 0.1581, 0.8699], ["O", "8j", 0.1873, 0.1582, 0.605], ["O", "8j", 0.1863, 0.1548, 0.1968]], "relaxed_in": "r²SCAN", "starting_structure": "a guess, made by putting other elements into another crystal's structure, and relaxing or resizing it with learned potentials"}, "ground_state": {"method": "r²SCAN", "program": "dft", "energy_above_hull_meV_per_atom": 16, "magnetic_order": "ferromagnetic", "kind_of_order_is_decided_in_this_method": false}, "notes_on_the_results": {"notes": ["For the interpolation, each force constant, apart from the dipoles' part, which is summed by Ewald's method, is shared among its pair's periodic images, with weights that fall as the seventh power of their distance, and the shares are then adjusted to meet Born and Huang's conditions of rotational invariance and zero stress. That leaves the modes at the superlattice's own wavevectors as they were calculated.", "The zone's boundary is listed only where a wave doubles the cell. The softest mode there has 44% of its kinetic energy on Au, 39% on O and 18% on S, and moves the atoms mostly along b. O moves furthest.", "The forces are those of its calculated ferromagnetic order at 0 K.", "The dispersion's lines are in the reciprocal axes of the conventional cell, and run from Γ up to the wave that doubles the primitive cell. A point with * is interpolated, which is least sure for the lowest branches, and can make a real mode imaginary, or an imaginary one real. At ζ = 0 the longitudinal modes have their shift for that direction.", "The remaining notes are on the crystal's structure and ground state.", "The magnetic order is undecided, since the lowest states are too close to rank with confidence.", "The gap depends on the order: in r²SCAN and on the same k-points, another state, with opposed spins and no net moment, has a gap that is 0.08 eV wider.", "Without a U, the gap in r²SCAN of a compound with moments on an open d shell can be several times too narrow."]}, "run_times": {"this_property": ["r²SCAN single point, 175 runs (spin-polarised): from 35 s (23 atoms, 192 k-points) to 3.3 min (46 atoms, 96 k-points) on 16 vCPUs, summing to 5.1 h.", "PBEsol+U single point, 4 runs (23 atoms, spin-polarised): from 9 s (18 k-points, light settings) to 22 s (32 k-points) on 4 vCPUs (AMD EPYC), summing to 57 s.", "PBEsol+U single point, 2 runs (23 atoms, spin-polarised): 18 s (147 k-points) and 19 s (144 k-points) on 16 vCPUs (AMD EPYC).", "PBEsol+U search for the lowest filling of the orbitals, 2 runs (23 atoms, 9 k-points, spin-polarised, light settings): 7 to 9 s each on 4 vCPUs (AMD EPYC).", "PBEsol+U relaxation (23 atoms, 64 k-points, spin-polarised, 10 steps): 29 s on 16 vCPUs (AMD EPYC).", "PBEsol+U single point with band energies, 3 runs (23 atoms, 147 k-points, spin-polarised): from 17 s (bands at 27 k-points) to 41 s (bands at 130 k-points) on 16 vCPUs, summing to 85 s.", "PBEsol+U DFPT permittivity and Born charges with their ground state (23 atoms, 75 k-points, further k-points of its own for the field's response, spin-polarised): 86 s on 16 vCPUs (AMD EPYC).", "phonopy, phonon spectrum and thermal properties from given force constants (23 atoms): 15 s on 4 vCPUs (Intel Xeon).", "phonopy, phonon spectrum and thermal properties from given force constants (23 atoms): 75 s on 1 vCPU (Intel Xeon).", "phonopy, phonon density of states from given force constants (23 atoms): 23 s on 1 vCPU (Intel Xeon).", "phonopy, phonon dispersion from given force constants (23 atoms): 1 s on 1 vCPU (Intel Xeon).", "Together these used 83 vCPU-hours."]}}